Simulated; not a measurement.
{"series": "Ordered monolayers: R–SO₃H → RSO₃* + H*; bare β-Ga₂O₃(010), rebuilt into ridges; 2.91 molecules per nm²", "what_changes": "the tail", "about": "These values are gathered from the members' own records, and the series may have further members that aren't given here. A pair of members is compared in the methods that have both. The methods disagree on it if two put it in opposite orders, each by more than any stated margin, and it's otherwise too close to tell if one is within that margin. Signs are counted likewise. A percentage is null where the mean size is within the margin. Agreement between methods doesn't show that they're right.", "quantities": [{"quantity": "the energy of the equation, per molecule, in eV", "methods_and_checks": ["Plane-wave PAW DFT in VASP 6.6.1, at 0 K with no vibrations. rev-vdW-DF2 relaxed the structures, and r²SCAN+rVV10, optB88-vdW and BEEF-vdW are single points on those. These calculations missed our marks against measured monolayers, as their changes of work function are off by 69 to 87%, mostly too negative, and their energies are unchecked. A second, harder search of 55 random layers found a packing over 0.1 eV lower for 3 of them, by up to 0.3 eV (16%). It moved their changes of work function, which depend strongly on the packing, by about 0.14 eV (12%) on average, and by up to 1.6 eV."], "members": [{"member": "R = butyl", "rev-vdW-DF2": -3.02, "r²SCAN+rVV10": -3.5, "optB88-vdW": -3.34, "BEEF-vdW": -2.56}, {"member": "R = phenyl", "rev-vdW-DF2": -3.01, "r²SCAN+rVV10": -3.5, "optB88-vdW": -3.32, "BEEF-vdW": -2.54}, {"member": "R = octyl", "rev-vdW-DF2": -3.32, "r²SCAN+rVV10": -3.79, "optB88-vdW": -3.76, "BEEF-vdW": -2.84}, {"member": "R = 1H,1H,2H,2H-perfluorodecyl", "rev-vdW-DF2": -3.39, "r²SCAN+rVV10": -4.01, "optB88-vdW": -4.03, "BEEF-vdW": -3.14}, {"member": "R = dodecyl", "rev-vdW-DF2": -3.65, "r²SCAN+rVV10": -4.11, "optB88-vdW": -4.23, "BEEF-vdW": -3.11}, {"member": "R = octadecyl", "rev-vdW-DF2": -4.15, "r²SCAN+rVV10": -4.6, "optB88-vdW": -4.94, "BEEF-vdW": -3.52}], "agreement": {"margin": 0.1, "all methods": {"on_each_member's_sign": {"agree": 6, "disagree": 0}, "on_each_pair's_order": {"agree": 12, "disagree": 0, "too_close_to_tell": 3}}, "r²SCAN+rVV10 against rev-vdW-DF2": {"on_each_member's_sign": {"agree": 6, "disagree": 0}, "on_each_pair's_order": {"agree": 12, "disagree": 0, "too_close_to_tell": 3}, "mean_difference": -0.495, "mean_absolute_difference_as_percent_of_the_mean_size": 14.5, "mean_absolute_difference_in_changes_between_members_as_percent_of_their_mean_size": 12.4}, "optB88-vdW against rev-vdW-DF2": {"on_each_member's_sign": {"agree": 6, "disagree": 0}, "on_each_pair's_order": {"agree": 13, "disagree": 0, "too_close_to_tell": 2}, "mean_difference": -0.513, "mean_absolute_difference_as_percent_of_the_mean_size": 15.0, "mean_absolute_difference_in_changes_between_members_as_percent_of_their_mean_size": 45.7}, "BEEF-vdW against rev-vdW-DF2": {"on_each_member's_sign": {"agree": 6, "disagree": 0}, "on_each_pair's_order": {"agree": 12, "disagree": 0, "too_close_to_tell": 3}, "mean_difference": 0.472, "mean_absolute_difference_as_percent_of_the_mean_size": 13.8, "mean_absolute_difference_in_changes_between_members_as_percent_of_their_mean_size": 28.1}}}, {"quantity": "the change of work function, in eV", "methods_and_checks": ["Plane-wave PAW DFT in VASP 6.6.1, at 0 K with no vibrations. rev-vdW-DF2 relaxed the structures, and r²SCAN+rVV10, optB88-vdW and BEEF-vdW are single points on those. These calculations missed our marks against measured monolayers, as their changes of work function are off by 69 to 87%, mostly too negative, and their energies are unchecked. A second, harder search of 55 random layers found a packing over 0.1 eV lower for 3 of them, by up to 0.3 eV (16%). It moved their changes of work function, which depend strongly on the packing, by about 0.14 eV (12%) on average, and by up to 1.6 eV."], "members": [{"member": "R = butyl", "rev-vdW-DF2": -2.71, "r²SCAN+rVV10": -2.78, "optB88-vdW": -2.72, "BEEF-vdW": -2.68}, {"member": "R = phenyl", "rev-vdW-DF2": -2.86, "r²SCAN+rVV10": -2.93, "optB88-vdW": -2.87, "BEEF-vdW": -2.82}, {"member": "R = octyl", "rev-vdW-DF2": -2.64, "r²SCAN+rVV10": -2.7, "optB88-vdW": -2.65, "BEEF-vdW": -2.61}, {"member": "R = 1H,1H,2H,2H-perfluorodecyl", "rev-vdW-DF2": -1.12, "r²SCAN+rVV10": -1.17, "optB88-vdW": -1.13, "BEEF-vdW": -1.07}, {"member": "R = dodecyl", "rev-vdW-DF2": -2.6, "r²SCAN+rVV10": -2.66, "optB88-vdW": -2.61, "BEEF-vdW": -2.57}, {"member": "R = octadecyl", "rev-vdW-DF2": -2.62, "r²SCAN+rVV10": -2.68, "optB88-vdW": -2.63, "BEEF-vdW": -2.59}], "agreement": {"margin": 0.3, "all methods": {"on_each_member's_sign": {"agree": 6, "disagree": 0}, "on_each_pair's_order": {"agree": 5, "disagree": 0, "too_close_to_tell": 10}}, "r²SCAN+rVV10 against rev-vdW-DF2": {"on_each_member's_sign": {"agree": 6, "disagree": 0}, "on_each_pair's_order": {"agree": 5, "disagree": 0, "too_close_to_tell": 10}, "mean_difference": -0.0617, "mean_absolute_difference_as_percent_of_the_mean_size": 2.5, "mean_absolute_difference_in_changes_between_members_as_percent_of_their_mean_size": 1.4}, "optB88-vdW against rev-vdW-DF2": {"on_each_member's_sign": {"agree": 6, "disagree": 0}, "on_each_pair's_order": {"agree": 5, "disagree": 0, "too_close_to_tell": 10}, "mean_difference": -0.01, "mean_absolute_difference_as_percent_of_the_mean_size": 0.4, "mean_absolute_difference_in_changes_between_members_as_percent_of_their_mean_size": 0.0}, "BEEF-vdW against rev-vdW-DF2": {"on_each_member's_sign": {"agree": 6, "disagree": 0}, "on_each_pair's_order": {"agree": 5, "disagree": 0, "too_close_to_tell": 10}, "mean_difference": 0.035, "mean_absolute_difference_as_percent_of_the_mean_size": 1.4, "mean_absolute_difference_in_changes_between_members_as_percent_of_their_mean_size": 1.4}}}]}